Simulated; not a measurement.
{"series": "Diffusion of Fe along interfaces of Ir (fcc)", "what_changes": "the liner or cap", "about": "These values are gathered from the members' own records, and the series may have further members that aren't given here. A pair of members is compared in the methods that have both. The methods disagree on it if two put it in opposite orders, each by more than any stated margin, and it's otherwise too close to tell if one is within that margin. Signs are counted likewise. A percentage is null where the mean size is within the margin. Agreement between methods doesn't show that they're right.", "quantities": [{"quantity": "activation energy in the easiest direction, in eV", "methods_and_checks": ["r²SCAN forms and saddles in the DFT code, from a learned potential's search, with the other methods as single points on those structures, scaled to their own lattices. They're at 0 K, with one defect in a small periodic cell. Each activation energy counts from the lowest state in its own cell, so an interface that binds the mover can have a higher one than the crystal and still carry more. H, B, C, N and O were made to travel only as interstitials. Guests weren't tried inside the liner or cap. This sort missed its lab check, of activation energies along wires' interfaces. Differences between liners or caps were off by 0.39 eV, or 128% of their measured size. Real liners and caps are often amorphous, and ours are crystals."], "members": [{"member": "coincidence interface of Ir(111) with O-terminated α-quartz SiO2(0001)", "note": "For Fe as an interstitial, or on a site beside an interstitial Ir atom, at the interface: the host can rebuild around it into a structure that is 0.06 eV lower in r²SCAN, at the relaxations' settings. That was set aside, so its forms here are only metastable, and a route through rebuilt ones might have a lower top.", "r²SCAN": 1.61, "PBEsol": 1.36, "RPBE": 1.41}, {"member": "coincidence interface of Ir(111) with Ti-terminated TiN(111)", "note": "For Fe in place of Ir, with one Ir vacancy, at the interface: the host can rebuild around it into a structure that is 0.96 eV lower in r²SCAN, at the relaxations' settings. That was set aside, so its forms here are only metastable, and a route through rebuilt ones might have a lower top.", "r²SCAN": 3.78, "PBEsol": 4.18, "RPBE": 3.57}], "agreement": {"margin": 0.05, "PBEsol against r²SCAN": {"on_each_member's_sign": {"agree": 2, "disagree": 0}, "on_each_pair's_order": {"agree": 1, "disagree": 0}, "mean_difference": 0.075, "mean_absolute_difference_as_percent_of_the_mean_size": 12.1, "mean_absolute_difference_in_changes_between_members_as_percent_of_their_mean_size": 30.0}, "RPBE against r²SCAN": {"on_each_member's_sign": {"agree": 2, "disagree": 0}, "on_each_pair's_order": {"agree": 1, "disagree": 0}, "mean_difference": -0.205, "mean_absolute_difference_as_percent_of_the_mean_size": 7.6, "mean_absolute_difference_in_changes_between_members_as_percent_of_their_mean_size": 0.5}}}, {"quantity": "segregation energy of the lowest state, in eV (negative where it's bound)", "methods_and_checks": ["r²SCAN forms and saddles in the DFT code, from a learned potential's search, with the other methods as single points on those structures, scaled to their own lattices. They're at 0 K, with one defect in a small periodic cell. Each activation energy counts from the lowest state in its own cell, so an interface that binds the mover can have a higher one than the crystal and still carry more. H, B, C, N and O were made to travel only as interstitials. Guests weren't tried inside the liner or cap. This sort missed its lab check, of activation energies along wires' interfaces. Differences between liners or caps were off by 0.39 eV, or 128% of their measured size. Real liners and caps are often amorphous, and ours are crystals."], "members": [{"member": "coincidence interface of Ir(111) with O-terminated α-quartz SiO2(0001)", "note": "For Fe as an interstitial, or on a site beside an interstitial Ir atom, at the interface: the host can rebuild around it into a structure that is 0.06 eV lower in r²SCAN, at the relaxations' settings. That was set aside, so its forms here are only metastable, and a route through rebuilt ones might have a lower top.", "r²SCAN": -1.43, "PBEsol": -0.68, "RPBE": -0.83}, {"member": "coincidence interface of Ir(111) with Ti-terminated TiN(111)", "note": "For Fe in place of Ir, with one Ir vacancy, at the interface: the host can rebuild around it into a structure that is 0.96 eV lower in r²SCAN, at the relaxations' settings. That was set aside, so its forms here are only metastable, and a route through rebuilt ones might have a lower top.", "r²SCAN": -0.05, "PBEsol": -0.08, "RPBE": -0.07}], "agreement": {"margin": 0.05, "PBEsol against r²SCAN": {"on_each_member's_sign": {"agree": 1, "disagree": 0, "too_close_to_tell": 1}, "on_each_pair's_order": {"agree": 1, "disagree": 0}, "mean_difference": 0.36, "mean_absolute_difference_as_percent_of_the_mean_size": 52.7, "mean_absolute_difference_in_changes_between_members_as_percent_of_their_mean_size": 56.5}, "RPBE against r²SCAN": {"on_each_member's_sign": {"agree": 1, "disagree": 0, "too_close_to_tell": 1}, "on_each_pair's_order": {"agree": 1, "disagree": 0}, "mean_difference": 0.29, "mean_absolute_difference_as_percent_of_the_mean_size": 41.9, "mean_absolute_difference_in_changes_between_members_as_percent_of_their_mean_size": 44.9}}}, {"quantity": "activation energy in the easiest direction less the perfect crystal's, in eV", "methods_and_checks": ["r²SCAN forms and saddles in the DFT code, from a learned potential's search, with the other methods as single points on those structures, scaled to their own lattices. They're at 0 K, with one defect in a small periodic cell. Each activation energy counts from the lowest state in its own cell, so an interface that binds the mover can have a higher one than the crystal and still carry more. H, B, C, N and O were made to travel only as interstitials. Guests weren't tried inside the liner or cap. This sort missed its lab check, of activation energies along wires' interfaces. Differences between liners or caps were off by 0.39 eV, or 128% of their measured size. Real liners and caps are often amorphous, and ours are crystals."], "members": [{"member": "coincidence interface of Ir(111) with O-terminated α-quartz SiO2(0001)", "note": "For Fe as an interstitial, or on a site beside an interstitial Ir atom, at the interface: the host can rebuild around it into a structure that is 0.06 eV lower in r²SCAN, at the relaxations' settings. That was set aside, so its forms here are only metastable, and a route through rebuilt ones might have a lower top.", "r²SCAN": -2.53, "PBEsol": -3.07, "RPBE": -2.46}, {"member": "coincidence interface of Ir(111) with Ti-terminated TiN(111)", "note": "For Fe in place of Ir, with one Ir vacancy, at the interface: the host can rebuild around it into a structure that is 0.96 eV lower in r²SCAN, at the relaxations' settings. That was set aside, so its forms here are only metastable, and a route through rebuilt ones might have a lower top.", "r²SCAN": -0.36, "PBEsol": -0.25, "RPBE": -0.31}], "agreement": {"margin": 0.05, "PBEsol against r²SCAN": {"on_each_member's_sign": {"agree": 2, "disagree": 0}, "on_each_pair's_order": {"agree": 1, "disagree": 0}, "mean_difference": -0.215, "mean_absolute_difference_as_percent_of_the_mean_size": 22.5, "mean_absolute_difference_in_changes_between_members_as_percent_of_their_mean_size": 30.0}, "RPBE against r²SCAN": {"on_each_member's_sign": {"agree": 2, "disagree": 0}, "on_each_pair's_order": {"agree": 1, "disagree": 0}, "mean_difference": 0.06, "mean_absolute_difference_as_percent_of_the_mean_size": 4.2, "mean_absolute_difference_in_changes_between_members_as_percent_of_their_mean_size": 0.9}}}, {"quantity": "activation energy of that mover's dilute flux in the easiest direction less the perfect crystal's, in eV (with the segregation energy counted)", "methods_and_checks": ["r²SCAN forms and saddles in the DFT code, from a learned potential's search, with the other methods as single points on those structures, scaled to their own lattices. They're at 0 K, with one defect in a small periodic cell. Each activation energy counts from the lowest state in its own cell, so an interface that binds the mover can have a higher one than the crystal and still carry more. H, B, C, N and O were made to travel only as interstitials. Guests weren't tried inside the liner or cap. This sort missed its lab check, of activation energies along wires' interfaces. Differences between liners or caps were off by 0.39 eV, or 128% of their measured size. Real liners and caps are often amorphous, and ours are crystals."], "members": [{"member": "coincidence interface of Ir(111) with O-terminated α-quartz SiO2(0001)", "note": "For Fe as an interstitial, or on a site beside an interstitial Ir atom, at the interface: the host can rebuild around it into a structure that is 0.06 eV lower in r²SCAN, at the relaxations' settings. That was set aside, so its forms here are only metastable, and a route through rebuilt ones might have a lower top.", "r²SCAN": -3.96, "PBEsol": -3.75, "RPBE": -3.29}, {"member": "coincidence interface of Ir(111) with Ti-terminated TiN(111)", "note": "For Fe in place of Ir, with one Ir vacancy, at the interface: the host can rebuild around it into a structure that is 0.96 eV lower in r²SCAN, at the relaxations' settings. That was set aside, so its forms here are only metastable, and a route through rebuilt ones might have a lower top.", "r²SCAN": -0.41, "PBEsol": -0.34, "RPBE": -0.38}], "agreement": {"margin": 0.05, "PBEsol against r²SCAN": {"on_each_member's_sign": {"agree": 2, "disagree": 0}, "on_each_pair's_order": {"agree": 1, "disagree": 0}, "mean_difference": 0.14, "mean_absolute_difference_as_percent_of_the_mean_size": 6.4, "mean_absolute_difference_in_changes_between_members_as_percent_of_their_mean_size": 3.9}, "RPBE against r²SCAN": {"on_each_member's_sign": {"agree": 2, "disagree": 0}, "on_each_pair's_order": {"agree": 1, "disagree": 0}, "mean_difference": 0.35, "mean_absolute_difference_as_percent_of_the_mean_size": 16.0, "mean_absolute_difference_in_changes_between_members_as_percent_of_their_mean_size": 18.0}}}]}